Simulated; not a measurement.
{"series": "TiSi2 (C54) with any excess held in solution", "what_changes": "the composition", "about": "These values are gathered from the members' own records, and the series may have further members that aren't given here. A pair of members is compared in the methods that have both. The methods disagree on it if two put it in opposite orders, each by more than any stated margin, and it's otherwise too close to tell if one is within that margin. Signs are counted likewise. A percentage is null where the mean size is within the margin. Agreement between methods doesn't show that they're right.", "quantities": [{"quantity": "the activation energy for carrying Si through the bulk, in the direction where it's least, in eV", "methods_and_checks": ["Plane-wave DFT, on the structures of each member's meta-GGA, which began from a learned potential's search. PBEsol and RPBE are single points. An activation energy is the slope of the net transport's Arrhenius plot at 300 °C, with dilute defects in equilibrium, and includes their formation. In a compound a tracer's can be lower. This method missed its lab check. The main method differed from the measured values of 12 energies of vacancies' formation and migration by 12% on average; 5 elements' activation energies of self-diffusion by 3% on average; 5 elements' diffusion coefficients at high temperatures by a factor of 6.9 on average (all too low); 7 tracers' activation energies in compounds by 27% on average (5 too high); and 4 tracers' diffusion coefficients in compounds by a factor of 110 on average (all too low). Those are in Al, Co, Cu, Mo, MoSi2, Ni2Si, Ni3Al, NiAl, TiAl and W, and we found no firm value for Ru, Rh or Ir. Only the compounds' tracers were outside our limits. Compounds were taken as exactly stoichiometric, though a slight excess of one element can move their energies by more than these misses."], "members": [{"member": "0.2 at.% more Ti", "note": "It leaves out the Si antisite with a vacancy and Ti antisite with a vacancy, which could be faster.", "r²SCAN": 2.07, "PBEsol": 2.37, "RPBE": 1.97}, {"member": "stoichiometric", "note": "It leaves out the Si antisite with a vacancy and Ti antisite with a vacancy, which could be faster.", "r²SCAN": 2.38, "PBEsol": 2.54, "RPBE": 2.38}, {"member": "0.2 at.% more Si", "note": "It leaves out the Si antisite with a vacancy and Ti antisite with a vacancy, which could be faster.", "r²SCAN": 1.31, "PBEsol": 1.6, "RPBE": 1.45}], "agreement": {"margin": 0.05, "all methods": {"on_each_member's_sign": {"agree": 3, "disagree": 0}, "on_each_pair's_order": {"agree": 3, "disagree": 0}}, "PBEsol against r²SCAN": {"on_each_member's_sign": {"agree": 3, "disagree": 0}, "on_each_pair's_order": {"agree": 3, "disagree": 0}, "mean_difference": 0.25, "mean_absolute_difference_as_percent_of_the_mean_size": 13.0, "mean_absolute_difference_in_changes_between_members_as_percent_of_their_mean_size": 13.1}, "RPBE against r²SCAN": {"on_each_member's_sign": {"agree": 3, "disagree": 0}, "on_each_pair's_order": {"agree": 3, "disagree": 0}, "mean_difference": 0.0133, "mean_absolute_difference_as_percent_of_the_mean_size": 4.2, "mean_absolute_difference_in_changes_between_members_as_percent_of_their_mean_size": 22.4}}}, {"quantity": "the activation energy for carrying Ti through the bulk, in the direction where it's least, in eV", "methods_and_checks": ["Plane-wave DFT, on the structures of each member's meta-GGA, which began from a learned potential's search. PBEsol and RPBE are single points. An activation energy is the slope of the net transport's Arrhenius plot at 300 °C, with dilute defects in equilibrium, and includes their formation. In a compound a tracer's can be lower. This method missed its lab check. The main method differed from the measured values of 12 energies of vacancies' formation and migration by 12% on average; 5 elements' activation energies of self-diffusion by 3% on average; 5 elements' diffusion coefficients at high temperatures by a factor of 6.9 on average (all too low); 7 tracers' activation energies in compounds by 27% on average (5 too high); and 4 tracers' diffusion coefficients in compounds by a factor of 110 on average (all too low). Those are in Al, Co, Cu, Mo, MoSi2, Ni2Si, Ni3Al, NiAl, TiAl and W, and we found no firm value for Ru, Rh or Ir. Only the compounds' tracers were outside our limits. Compounds were taken as exactly stoichiometric, though a slight excess of one element can move their energies by more than these misses."], "members": [{"member": "0.2 at.% more Ti", "note": "It leaves out the Si antisite with a vacancy and Ti antisite with a vacancy, which could be faster.", "r²SCAN": 3.25, "PBEsol": 3.39, "RPBE": 3.16}, {"member": "stoichiometric", "note": "It leaves out the Si antisite with a vacancy and Ti antisite with a vacancy, which could be faster.", "r²SCAN": 4.82, "PBEsol": 5.08, "RPBE": 4.7}, {"member": "0.2 at.% more Si", "note": "It leaves out the Si antisite with a vacancy and Ti antisite with a vacancy, which could be faster.", "r²SCAN": 4.3, "PBEsol": 4.48, "RPBE": 4.0}], "agreement": {"margin": 0.05, "all methods": {"on_each_member's_sign": {"agree": 3, "disagree": 0}, "on_each_pair's_order": {"agree": 3, "disagree": 0}}, "PBEsol against r²SCAN": {"on_each_member's_sign": {"agree": 3, "disagree": 0}, "on_each_pair's_order": {"agree": 3, "disagree": 0}, "mean_difference": 0.193, "mean_absolute_difference_as_percent_of_the_mean_size": 4.7, "mean_absolute_difference_in_changes_between_members_as_percent_of_their_mean_size": 7.6}, "RPBE against r²SCAN": {"on_each_member's_sign": {"agree": 3, "disagree": 0}, "on_each_pair's_order": {"agree": 3, "disagree": 0}, "mean_difference": -0.17, "mean_absolute_difference_as_percent_of_the_mean_size": 4.1, "mean_absolute_difference_in_changes_between_members_as_percent_of_their_mean_size": 13.4}}}, {"quantity": "the activation energy for carrying whole formula units through the bulk, in the direction where it's least, in eV", "methods_and_checks": ["Plane-wave DFT, on the structures of each member's meta-GGA, which began from a learned potential's search. PBEsol and RPBE are single points. An activation energy is the slope of the net transport's Arrhenius plot at 300 °C, with dilute defects in equilibrium, and includes their formation. In a compound a tracer's can be lower. This method missed its lab check. The main method differed from the measured values of 12 energies of vacancies' formation and migration by 12% on average; 5 elements' activation energies of self-diffusion by 3% on average; 5 elements' diffusion coefficients at high temperatures by a factor of 6.9 on average (all too low); 7 tracers' activation energies in compounds by 27% on average (5 too high); and 4 tracers' diffusion coefficients in compounds by a factor of 110 on average (all too low). Those are in Al, Co, Cu, Mo, MoSi2, Ni2Si, Ni3Al, NiAl, TiAl and W, and we found no firm value for Ru, Rh or Ir. Only the compounds' tracers were outside our limits. Compounds were taken as exactly stoichiometric, though a slight excess of one element can move their energies by more than these misses."], "members": [{"member": "0.2 at.% more Ti", "note": "It leaves out the Si antisite with a vacancy and Ti antisite with a vacancy, which could be faster.", "r²SCAN": 3.25, "PBEsol": 3.39, "RPBE": 3.16}, {"member": "stoichiometric", "note": "It leaves out the Si antisite with a vacancy and Ti antisite with a vacancy, which could be faster.", "r²SCAN": 4.82, "PBEsol": 5.08, "RPBE": 4.7}, {"member": "0.2 at.% more Si", "note": "It leaves out the Si antisite with a vacancy and Ti antisite with a vacancy, which could be faster.", "r²SCAN": 4.3, "PBEsol": 4.48, "RPBE": 4.0}], "agreement": {"margin": 0.05, "all methods": {"on_each_member's_sign": {"agree": 3, "disagree": 0}, "on_each_pair's_order": {"agree": 3, "disagree": 0}}, "PBEsol against r²SCAN": {"on_each_member's_sign": {"agree": 3, "disagree": 0}, "on_each_pair's_order": {"agree": 3, "disagree": 0}, "mean_difference": 0.193, "mean_absolute_difference_as_percent_of_the_mean_size": 4.7, "mean_absolute_difference_in_changes_between_members_as_percent_of_their_mean_size": 7.6}, "RPBE against r²SCAN": {"on_each_member's_sign": {"agree": 3, "disagree": 0}, "on_each_pair's_order": {"agree": 3, "disagree": 0}, "mean_difference": -0.17, "mean_absolute_difference_as_percent_of_the_mean_size": 4.1, "mean_absolute_difference_in_changes_between_members_as_percent_of_their_mean_size": 13.4}}}]}